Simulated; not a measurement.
{"material": "Cmcm Al₂TiO₅(010) on Cmcm MgTi₂O₅(001)", "family": "junctions of semiconductors and insulators", "design": {"substrate": "MgTi2O5", "film": "Al2TiO5", "fit": 1}, "method": "One abrupt interface between two stoichiometric slabs in vacuum, at 0 K, with the film strained to the substrate. Indices are on the axes of each space group's standard setting. Each crystal was relaxed beforehand in r²SCAN+rVV10 in VASP. The learned potential PET-MAD ranked its faces and endings, and with D3 chose the arrangement, and but for magnetic metals and some other magnets set the film's thinning and inner displacements and each slab's far face, which DFT holds as they are. r²SCAN+rVV10 in our DFT code (PAW, 480 eV, dipole correction) relaxed up to 6 Å on each side of the interface, and the same atoms of each slab alone, for up to three pairs of endings. The values are those of the pair with the highest work of separation less the cost of its two cuts, which is the potential's less what the bare slabs gain in DFT. Band edges are those of the unstrained bulk crystals in HSE06, plus any spin–orbit shift from r²SCAN in VASP, lined up by the atoms' potentials in each slab's middle, and followed to the interface along any field there.", "check_against_measurements": {"summary": "The valence offsets were compared with published measurements on 103 pairs, whatever face was measured, and the conduction offsets on 40, many of them derived from measured gaps. They were 0.91 and 0.93 eV off (root mean square). Half of the valence offsets were within 0.38 eV, but 19 missed by over 1 eV, and the worst by 3.9 eV. Sorted afterwards, those with a face that is said to be made neutral by a partly filled plane, or with a warning of a field, did no better than predicting no change, and those with a gap of over 6 eV were about 1.2 eV off. The work and the dipole are unchecked. About a fifth of the library was added after this comparison: most of its magnets, ordered alloys and semimetals, every crystal of over 24 atoms, and those with Pr, Nd or a noble gas.", "properties": {"valence offset": {"bar": "missed, with a mean error in a change of 0.92 eV, against a bar of 0.35 and 1.76 for predicting no change", "least_change_taken_as_resolved": "0.95 eV"}, "conduction offset": {"bar": "missed, with a mean error in a change of 0.70 eV, against a bar of 0.35 and 1.42 for predicting no change", "least_change_taken_as_resolved": "0.95 eV"}}}, "known_limit": "Our DFT code often warns that a k-mesh, which is shifted off Γ, lacks the crystal's symmetry. For 107 bulk crystals with that warning, the HSE06 gaps were within 0.1 eV of VASP's. Its effect on the slabs is untested.", "warnings": ["Nothing tests how far the two crystals would react in time, or whether this interface could be grown. Other faces, endings or oxygen contents can give very different values."], "substrate": {"formula": "MgTi2O5", "space_group": "Cmcm", "lattice_lengths_A": [3.732, 9.705, 9.969], "face": "(001)", "cells_in_the_ending": 1, "outer_planes_before_relaxing": "MgO, O at 1.4 Å, TiO at 1.8 Å", "on_the_relaxed_bare_face": "each element's outermost atom lies at a depth of 0.0 Å for O, 0.1 Å for Mg and 1.7 Å for Ti", "hse06_gap_eV": 4.45, "r2scan_rvv10_gap_without_spin_orbit_coupling_eV": 3.23, "spin_orbit_coupling_included": false, "bare_ionisation_energy_eV": 6.24, "bare_electron_affinity_eV": 1.79}, "film": {"formula": "Al2TiO5", "space_group": "Cmcm", "lattice_lengths_A": [3.59, 9.327, 9.641], "face": "(010)", "cells_in_the_ending": 1, "outer_planes_before_relaxing": "O₂, Al₂ at 0.9 Å, TiO₂ at 1.3 Å, O₂ at 1.9 Å", "on_the_relaxed_bare_face": "each element's outermost atom lies at a depth of 0.0 Å for O, 1.0 Å for Ti and 1.1 Å for Al", "note": "The lattice lengths are the unstrained crystal's, and the bare levels the strained film's.", "hse06_gap_eV": 4.72, "r2scan_rvv10_gap_without_spin_orbit_coupling_eV": 3.43, "spin_orbit_coupling_included": false, "bare_ionisation_energy_eV": 8.93, "bare_electron_affinity_eV": 4.2}, "fit": "1 cell of Al₂TiO₅(010) on 2 of MgTi₂O₅(001), with [100] along [100], in 36.2 Å² and 128 atoms; the film is strained by +3.9% and +0.7% in the plane and −1.5% along its normal", "values": {"valence_offset_eV": -0.41, "conduction_offset_eV": -0.14, "work_of_separation_J_per_m2": 1.41, "shortest_distance_across_A": 1.82, "interface_dipole_eV": 2.27, "alignment": "between types I and II, as the two conduction edges are nearly level"}, "standard_errors": {}, "definitions": {"valence_offset_eV": "The film's valence edge less the substrate's.", "conduction_offset_eV": "The film's conduction edge less the substrate's.", "work_of_separation_J_per_m2": "The energy to part the interface into two relaxed slabs, with the film still strained.", "shortest_distance_across_A": "The shortest distance between an atom of the substrate and one of the film.", "interface_dipole_eV": "How far joining raises the film's levels against the substrate's, from where a common vacuum level puts them."}, "search": ["the learned potential PET-MAD, with D3's dispersion, relaxed 32 placings of 2 pairs of endings, and has a work of separation of 1.51 J/m² for this one", "MgTi₂O₅ ends, before relaxing and in one cell of its face, in MgO, O at 1.4 Å, TiO at 1.8 Å", "Al₂TiO₅ ends, before relaxing and in one cell of its face, in O₂, Al₂ at 0.9 Å, TiO₂ at 1.3 Å, O₂ at 1.9 Å"], "other_endings": ["in the same DFT with MgTi₂O₅ ending in O, TiO at 0.5 Å, TiO at 1.8 Å, O at 2.3 Å, which ranks 0.25 J/m² behind: valence offset −0.10 eV, conduction offset +0.17 eV, dipole +0.75 eV and work of separation 1.16 J/m², with a bare ionisation energy of 8.08 eV for MgTi₂O₅ and O–Ti nearest across (its joined cell's furthest atom, of O, moved 0.55 Å)"], "bonding": "shortest distance across 1.82 Å (Al–O, the film's atom first); contacts within 1.17 times their covalent radii and 0.7 Å of both atoms' shortest: Al–O 2.8 per nm² at 1.82 Å, O–Mg 5.5 per nm² at 1.99–2.08 Å", "structure": {"cell_A": [[3.732, 0.0, 0.0], [0.0, 9.705, 0.0], [0.0, 0.0, 51.2]], "symbols": "O Ti O O Ti O Mg O O Ti O O Ti O Mg O O Ti O O Ti O Mg O O Ti O O Ti O Mg O O Ti O O Ti O Mg O O Ti O O Ti O Mg O O Ti O O Ti O Mg O O Ti O O Ti O Mg O O O Al Al Ti O O O O O O Ti Al Al O O O O Al Al Ti O O O O O O Ti Al Al O O O O Al Al Ti O O O O O O Ti Al Al O O O O Al Al Ti O O O O O O Ti Al Al O O", "substrate_atoms": 64, "positions_from_the_learned_potential_A": [[1.86, 4.43, 6.79], [3.73, 1.22, 7.44], [1.87, 1.77, 7.27], [3.73, 3.03, 8.53], [1.86, 3.48, 8.46], [3.73, 0.43, 9.08], [3.73, 1.93, 10.44], [1.87, 2.74, 10.39], [3.73, 0.46, 11.76], [1.87, 3.56, 12.23], [3.73, 3.04, 12.27], [1.87, 1.81, 13.52], [0.0, 1.29, 13.56], [1.87, 4.4, 14.03], [1.87, 2.95, 15.39], [0.0, 2.12, 15.39], [1.87, 4.4, 16.75], [0.0, 1.29, 17.21], [1.87, 1.81, 17.26], [3.73, 3.04, 18.5], [1.87, 3.56, 18.55], [3.73, 0.46, 19.01], [3.73, 1.88, 20.38], [1.87, 2.72, 20.35], [3.73, 0.4, 21.71], [1.86, 3.49, 22.19], [0.0, 3.08, 22.17], [1.87, 1.79, 23.28], [0.0, 1.37, 23.61], [1.87, 4.39, 23.96], [1.87, 3.03, 25.37], [3.73, 2.39, 25.04], [3.73, 9.28, 6.79], [1.86, 6.07, 7.44], [0.0, 6.62, 7.27], [1.87, 7.88, 8.53], [3.73, 8.33, 8.46], [1.86, 5.28, 9.08], [1.87, 6.78, 10.44], [0.0, 7.6, 10.39], [1.87, 5.31, 11.76], [3.73, 8.41, 12.23], [1.87, 7.9, 12.27], [3.73, 6.66, 13.52], [1.87, 6.15, 13.56], [3.73, 9.25, 14.03], [3.73, 7.8, 15.39], [1.87, 6.97, 15.39], [3.73, 9.25, 16.75], [1.87, 6.15, 17.21], [3.73, 6.66, 17.26], [1.87, 7.9, 18.5], [3.73, 8.41, 18.55], [1.87, 5.31, 19.01], [1.87, 6.79, 20.37], [0.0, 7.6, 20.39], [1.86, 5.34, 21.74], [0.0, 8.47, 22.28], [1.87, 7.89, 22.33], [0.0, 6.6, 23.69], [1.87, 6.08, 23.43], [0.0, 9.27, 24.11], [0.0, 7.72, 25.39], [1.87, 7.18, 25.91], [1.87, 6.8, 44.4], [1.87, 0.0, 44.41], [1.87, 1.42, 43.33], [1.87, 5.39, 43.32], [1.87, 8.26, 43.39], [0.0, 5.16, 43.14], [0.0, 1.64, 43.14], [1.87, 3.4, 42.74], [0.0, 8.25, 42.5], [1.87, 6.45, 41.84], [1.87, 0.35, 41.84], [0.0, 3.4, 41.93], [0.0, 0.32, 41.53], [0.0, 6.48, 41.53], [0.0, 4.7, 40.65], [0.0, 2.1, 40.65], [0.0, 6.97, 39.8], [0.0, 9.53, 39.8], [0.0, 1.52, 38.91], [0.0, 5.28, 38.91], [0.0, 8.25, 38.51], [1.87, 5.19, 38.51], [1.87, 1.61, 38.51], [0.0, 3.4, 38.05], [1.87, 8.25, 37.81], [0.0, 6.46, 37.35], [0.0, 0.34, 37.35], [1.87, 3.4, 37.35], [1.87, 0.43, 36.94], [1.87, 6.37, 36.94], [1.87, 4.68, 36.03], [1.87, 2.12, 36.03], [1.87, 6.97, 35.23], [1.87, 9.53, 35.23], [1.87, 1.52, 34.32], [1.87, 5.28, 34.32], [1.87, 8.25, 33.91], [0.0, 5.19, 33.92], [0.0, 1.61, 33.92], [1.87, 3.4, 33.46], [0.0, 8.25, 33.21], [1.87, 6.46, 32.76], [1.87, 0.34, 32.75], [0.0, 3.4, 32.76], [0.0, 0.43, 32.35], [0.0, 6.37, 32.35], [0.0, 4.68, 31.43], [0.0, 2.1, 31.49], [0.0, 6.93, 30.58], [0.0, 9.53, 30.62], [0.0, 1.55, 29.8], [0.0, 5.26, 29.68], [0.0, 8.24, 29.33], [1.87, 5.21, 29.24], [1.87, 1.59, 29.5], [0.0, 3.36, 28.91], [1.87, 8.4, 28.65], [0.0, 6.49, 27.98], [0.0, 0.33, 28.14], [1.87, 3.35, 28.2], [1.87, 0.48, 28.03], [1.87, 6.21, 27.46], [1.87, 4.5, 26.8], [1.87, 1.94, 27.02]], "relaxed_positions_A": [[1.86, 4.43, 6.79], [3.73, 1.22, 7.44], [1.87, 1.77, 7.27], [3.73, 3.03, 8.53], [1.86, 3.48, 8.46], [3.73, 0.43, 9.08], [3.73, 1.93, 10.44], [1.87, 2.74, 10.39], [3.73, 0.46, 11.76], [1.87, 3.56, 12.23], [3.73, 3.04, 12.27], [1.87, 1.81, 13.52], [0.0, 1.29, 13.56], [1.87, 4.4, 14.03], [1.87, 2.95, 15.39], [0.0, 2.12, 15.39], [1.87, 4.4, 16.75], [0.0, 1.29, 17.21], [1.87, 1.81, 17.26], [3.73, 3.04, 18.5], [1.87, 3.56, 18.55], [3.73, 0.46, 19.01], [3.73, 1.89, 20.37], [1.87, 2.73, 20.36], [3.73, 0.41, 21.71], [1.87, 3.47, 22.19], [0.0, 3.07, 22.17], [1.87, 1.79, 23.29], [0.0, 1.37, 23.61], [1.87, 4.39, 23.96], [1.87, 3.02, 25.37], [3.73, 2.38, 25.05], [3.73, 9.28, 6.79], [1.86, 6.07, 7.44], [0.0, 6.62, 7.27], [1.87, 7.88, 8.53], [3.73, 8.33, 8.46], [1.86, 5.28, 9.08], [1.87, 6.78, 10.44], [0.0, 7.6, 10.39], [1.87, 5.31, 11.76], [3.73, 8.41, 12.23], [1.87, 7.9, 12.27], [3.73, 6.66, 13.52], [1.87, 6.15, 13.56], [3.73, 9.25, 14.03], [3.73, 7.8, 15.39], [1.87, 6.97, 15.39], [3.73, 9.25, 16.75], [1.87, 6.15, 17.21], [3.73, 6.66, 17.26], [1.87, 7.9, 18.5], [3.73, 8.41, 18.55], [1.87, 5.31, 19.01], [1.87, 6.79, 20.36], [0.0, 7.61, 20.4], [1.87, 5.33, 21.73], [0.0, 8.47, 22.26], [1.87, 7.89, 22.32], [0.0, 6.6, 23.69], [1.87, 6.08, 23.4], [0.0, 9.27, 24.11], [0.0, 7.73, 25.38], [1.87, 7.21, 25.97], [1.87, 6.8, 44.42], [1.86, 0.0, 44.43], [1.87, 1.42, 43.35], [1.87, 5.39, 43.35], [1.86, 8.26, 43.41], [-0.0, 5.16, 43.16], [-0.0, 1.64, 43.16], [1.87, 3.4, 42.76], [-0.0, 8.25, 42.52], [1.86, 6.45, 41.86], [1.86, 0.35, 41.87], [-0.0, 3.4, 41.95], [-0.0, 0.32, 41.56], [-0.0, 6.48, 41.55], [-0.0, 4.7, 40.67], [-0.0, 2.1, 40.67], [-0.0, 6.97, 39.82], [0.0, 9.53, 39.82], [0.0, 1.52, 38.93], [0.0, 5.28, 38.93], [0.0, 8.25, 38.53], [1.87, 5.19, 38.53], [1.87, 1.61, 38.53], [0.0, 3.4, 38.07], [1.87, 8.25, 37.83], [0.0, 6.46, 37.37], [0.0, 0.34, 37.37], [1.87, 3.4, 37.37], [1.87, 0.43, 36.97], [1.87, 6.37, 36.97], [1.87, 4.68, 36.06], [1.87, 2.12, 36.06], [1.87, 6.97, 35.25], [1.87, 9.53, 35.25], [1.87, 1.52, 34.34], [1.87, 5.28, 34.34], [1.87, 8.25, 33.94], [0.0, 5.19, 33.94], [0.0, 1.61, 33.94], [1.87, 3.4, 33.48], [0.0, 8.25, 33.24], [1.87, 6.46, 32.78], [1.87, 0.34, 32.78], [0.0, 3.4, 32.78], [0.0, 0.43, 32.37], [0.0, 6.37, 32.37], [0.0, 4.68, 31.45], [0.0, 2.1, 31.51], [0.0, 6.94, 30.62], [0.0, 9.53, 30.65], [0.0, 1.54, 29.81], [0.0, 5.27, 29.7], [0.0, 8.23, 29.34], [1.87, 5.2, 29.26], [1.87, 1.59, 29.51], [0.0, 3.36, 28.93], [1.87, 8.4, 28.69], [0.0, 6.47, 28.04], [-0.0, 0.33, 28.18], [1.87, 3.35, 28.22], [1.87, 0.48, 28.04], [1.87, 6.21, 27.48], [1.87, 4.5, 26.82], [1.87, 1.94, 27.04]], "largest_force_eV_per_A": 0.019}, "run_times": ["structure search with the learned potential PET-MAD and D3 (128 atoms): 336 s on 16 vCPUs (AMD EPYC).", "r²SCAN+rVV10 potentials and edges of a bulk crystal in our DFT code, 2 runs (16 atoms): 7 to 15 s each on 16 vCPUs (AMD EPYC, Intel Xeon).", "HSE06 band edges of a bulk crystal in our DFT code, 2 runs (16 atoms): 11 to 21 s each on 16 vCPUs (AMD EPYC, Intel Xeon).", "r²SCAN+rVV10 relaxation of a slab in our DFT code, 5 runs (64 to 128 atoms): 35 to 222 s each on 16 vCPUs (AMD EPYC, Intel Xeon).", "r²SCAN+rVV10 single point of a slab in our DFT code, 5 runs (64 to 128 atoms): 17 to 71 s each on 16 vCPUs (AMD EPYC, Intel Xeon)."]}